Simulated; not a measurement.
{"material": "I4/mmm Ba₂ZrO₄(110) on I4₁/a NbO₂(100)", "family": "junctions of semiconductors and insulators", "design": {"substrate": "NbO2", "film": "Ba2ZrO4", "fit": 1}, "method": "One abrupt interface between two stoichiometric slabs in vacuum, at 0 K, with the film strained to the substrate. Indices are on the axes of each space group's standard setting. Each crystal was relaxed beforehand in r²SCAN+rVV10 in VASP. The learned potential PET-MAD ranked its faces and endings, and with D3 chose the arrangement, and but for magnetic metals and some other magnets set the film's thinning and inner displacements and each slab's far face, which DFT holds as they are. r²SCAN+rVV10 in our DFT code (PAW, 480 eV, dipole correction) relaxed up to 6 Å on each side of the interface, and the same atoms of each slab alone, for up to three pairs of endings. The values are those of the pair with the highest work of separation less the cost of its two cuts, which is the potential's less what the bare slabs gain in DFT. Band edges are those of the unstrained bulk crystals in HSE06, plus any spin–orbit shift from r²SCAN in VASP, lined up by the atoms' potentials in each slab's middle, and followed to the interface along any field there.", "check_against_measurements": {"summary": "The valence offsets were compared with published measurements on 103 pairs, whatever face was measured, and the conduction offsets on 40, many of them derived from measured gaps. They were 0.91 and 0.93 eV off (root mean square). Half of the valence offsets were within 0.38 eV, but 19 missed by over 1 eV, and the worst by 3.9 eV. Sorted afterwards, those with a face that is said to be made neutral by a partly filled plane, or with a warning of a field, did no better than predicting no change, and those with a gap of over 6 eV were about 1.2 eV off. The work and the dipole are unchecked. About a fifth of the library was added after this comparison: most of its magnets, ordered alloys and semimetals, every crystal of over 24 atoms, and those with Pr, Nd or a noble gas.", "properties": {"valence offset": {"bar": "missed, with a mean error in a change of 0.92 eV, against a bar of 0.35 and 1.76 for predicting no change", "least_change_taken_as_resolved": "0.95 eV"}, "conduction offset": {"bar": "missed, with a mean error in a change of 0.70 eV, against a bar of 0.35 and 1.42 for predicting no change", "least_change_taken_as_resolved": "0.95 eV"}}}, "known_limit": "Our DFT code often warns that a k-mesh, which is shifted off Γ, lacks the crystal's symmetry. For 107 bulk crystals with that warning, the HSE06 gaps were within 0.1 eV of VASP's. Its effect on the slabs is untested.", "warnings": ["Only those faces of NbO₂ that have small cells were tried, so it may have one of lower energy.", "Nothing tests how far the two crystals would react in time, or whether this interface could be grown. Other faces, endings or oxygen contents can give very different values."], "caution": "Some of these results are doubtful; see the notes after them.", "substrate": {"formula": "NbO2", "space_group": "I4_1/a", "lattice_lengths_A": [13.685, 13.685, 5.986], "face": "(100)", "cells_in_the_ending": 1, "outer_planes_before_relaxing": "O₄, Nb₈O₈ at 1.5 Å, O₄ at 3.0 Å", "on_the_relaxed_bare_face": "each element's outermost atom lies at a depth of 0.0 Å for O and 1.1 Å for Nb", "hse06_gap_eV": 1.52, "r2scan_rvv10_gap_without_spin_orbit_coupling_eV": 0.72, "spin_orbit_coupling_included": true, "bare_ionisation_energy_eV": 4.9, "bare_electron_affinity_eV": 3.38}, "film": {"formula": "Ba2ZrO4", "space_group": "I4/mmm", "lattice_lengths_A": [4.182, 4.182, 13.431], "face": "(110)", "cells_in_the_ending": 1, "outer_planes_before_relaxing": "O, Ba₂ZrO₂ at 1.5 Å, O₂ at 3.0 Å (the cut goes through a plane of O₂, and leaves it partly filled, with O)", "on_the_relaxed_bare_face": "each element's outermost atom lies at a depth of 0.0 Å for O, 1.0 Å for Zr and 1.1 Å for Ba", "note": "The lattice lengths are the unstrained crystal's, and the bare levels the strained film's.", "hse06_gap_eV": 4.61, "r2scan_rvv10_gap_without_spin_orbit_coupling_eV": 3.61, "spin_orbit_coupling_included": true, "bare_ionisation_energy_eV": 6.18, "bare_electron_affinity_eV": 1.57}, "fit": "2 cells of Ba₂ZrO₄(110) on 1 of NbO₂(100), with [1-10] along [001], in 81.9 Å² and 290 atoms; the film is strained by +1.9% and +1.2% in the plane and −0.9% along its normal", "values": {"valence_offset_eV": -2.23, "conduction_offset_eV": 0.87, "work_of_separation_J_per_m2": 1.58, "shortest_distance_across_A": 1.92, "interface_dipole_eV": -0.94, "alignment": "straddling (type I), with the lower conduction edge in NbO₂ and the higher valence edge in NbO₂"}, "standard_errors": {"valence_offset_eV": 0.03, "conduction_offset_eV": 0.03, "interface_dipole_eV": 0.04}, "definitions": {"valence_offset_eV": "The film's valence edge less the substrate's.", "conduction_offset_eV": "The film's conduction edge less the substrate's.", "work_of_separation_J_per_m2": "The energy to part the interface into two relaxed slabs, with the film still strained.", "shortest_distance_across_A": "The shortest distance between an atom of the substrate and one of the film.", "interface_dipole_eV": "How far joining raises the film's levels against the substrate's, from where a common vacuum level puts them.", "standard_errors": "Rough allowances for tied endings, a field in a slab, charge in r²SCAN's bands or a semimetal's gap on the k-mesh. They aren't statistical, and leave out the method's own error."}, "search": ["the learned potential PET-MAD, with D3's dispersion, relaxed 32 placings of 2 pairs of endings, and has a work of separation of 1.59 J/m² for this one", "NbO₂ ends, before relaxing and in one cell of its face, in O₄, Nb₈O₈ at 1.5 Å, O₄ at 3.0 Å", "Ba₂ZrO₄ ends, before relaxing and in one cell of its face, in O, Ba₂ZrO₂ at 1.5 Å, O₂ at 3.0 Å (the cut goes through a plane of O₂, and leaves it partly filled, with O)"], "other_endings": ["in the same DFT with NbO₂ ending in another arrangement of the same planes, which ranks 0.03 J/m² behind: valence offset −2.16 eV, conduction offset +0.93 eV, dipole −0.87 eV and work of separation 1.57 J/m², with a bare ionisation energy of 4.89 eV for NbO₂ and O–Nb nearest across (its joined cell's furthest atom, of O, moved 0.48 Å; less sure, for a field in a slab, next to no gap in the joined cell and states deep in a bare slab's gap)", "another pair of endings ties with the first, in this ranking or in the potential's alone, so its values could have come first"], "bonding": "shortest distance across 1.92 Å (O–Nb, the film's atom first); contacts within 1.17 times their covalent radii and 0.7 Å of both atoms' shortest: O–Nb 2.4 per nm² at 1.92–1.97 Å, Ba–O 12.2 per nm² at 2.68–3.22 Å, Ba–Nb 2.4 per nm² at 3.53–3.54 Å", "structure": {"cell_A": [[5.986, 0.0, 0.0], [0.0, 13.685, 0.0], [0.0, 0.0, 60.48]], "symbols": "O O O O Nb Nb O O Nb Nb O O Nb Nb O O O O Nb Nb O O O O O O O O Nb Nb O O O O Nb Nb O O Nb Nb O O Nb Nb O O O O O O O O Nb Nb O O Nb Nb O O Nb Nb O O O O Nb Nb O O O O O O O O Nb Nb O O O O Nb Nb O O Nb Nb O O Nb Nb O O O O O O O O Nb Nb Nb Nb O O O O Nb Nb O O O O Nb Nb O O O O O O O O Nb Nb O O O O Nb Nb O O Nb Nb O O Nb Nb O O O O O O O O Nb Nb O O Nb Nb O O Nb Nb O O O O Nb Nb O O O O O O O O Nb Nb O O O O Nb Nb O O Nb Nb O O Nb Nb O O O O O Ba Ba Zr O O O O Ba Ba Zr O O O O Ba Ba Zr O O O O Ba Ba Zr O O O O Ba Ba Zr O O O O Ba Ba Zr O O O O Ba Ba Zr O O O O Ba Ba Zr O O O O Ba Ba Zr O O O O Ba Ba Zr O O O O Ba Ba Zr O O O O Ba Ba Zr O O O O Ba Ba Zr O O O O Ba Ba Zr O O O", "substrate_atoms": 192, "positions_from_the_learned_potential_A": [[5.25, 8.52, 6.62], [5.23, 1.68, 6.62], [2.24, 8.53, 6.65], [2.25, 1.69, 6.65], [5.43, 11.94, 8.13], [5.05, 5.1, 8.14], [3.69, 13.24, 7.79], [0.79, 6.4, 7.79], [0.74, 8.35, 7.83], [3.75, 1.51, 7.84], [0.77, 3.79, 7.83], [3.71, 10.64, 7.83], [3.75, 8.68, 7.78], [0.73, 1.84, 7.78], [3.69, 3.66, 7.74], [0.8, 10.5, 7.74], [0.8, 13.36, 7.69], [3.69, 6.52, 7.69], [2.39, 5.1, 8.31], [2.1, 11.94, 8.31], [2.24, 8.53, 9.25], [2.24, 1.68, 9.25], [5.23, 8.52, 9.24], [5.24, 1.67, 9.24], [4.97, 12.09, 9.92], [5.51, 5.25, 9.93], [2.31, 12.0, 10.13], [2.18, 5.16, 10.13], [2.05, 1.79, 11.29], [2.44, 8.63, 11.29], [3.7, 7.06, 11.32], [0.79, 0.22, 11.31], [0.73, 3.3, 11.34], [3.75, 10.14, 11.34], [0.54, 11.92, 11.34], [3.94, 5.08, 11.34], [3.75, 3.12, 11.27], [0.73, 9.96, 11.27], [3.86, 12.21, 11.53], [0.64, 5.37, 11.54], [0.78, 7.3, 11.35], [3.7, 0.45, 11.34], [5.1, 8.6, 11.51], [5.37, 1.76, 11.51], [2.25, 11.97, 12.77], [2.24, 5.13, 12.77], [5.19, 11.98, 12.93], [5.29, 5.13, 12.93], [2.3, 1.71, 13.28], [2.19, 8.55, 13.28], [5.23, 1.71, 13.44], [5.25, 8.56, 13.44], [2.42, 5.13, 14.68], [2.07, 11.97, 14.68], [0.73, 6.49, 14.81], [3.76, 13.33, 14.81], [3.59, 1.56, 14.81], [0.9, 8.4, 14.81], [3.75, 10.6, 14.81], [0.74, 3.75, 14.81], [0.93, 1.84, 14.81], [3.56, 8.68, 14.81], [0.7, 10.44, 14.82], [3.79, 3.6, 14.82], [3.81, 6.67, 14.82], [0.68, 13.52, 14.82], [5.39, 11.97, 14.96], [5.08, 5.13, 14.96], [5.22, 1.72, 16.17], [5.25, 8.56, 16.17], [2.31, 1.71, 16.36], [2.18, 8.55, 16.36], [2.18, 5.14, 16.69], [2.31, 11.98, 16.69], [5.25, 5.13, 16.88], [5.22, 11.97, 16.88], [5.08, 8.56, 18.09], [5.39, 1.72, 18.09], [0.68, 0.17, 18.23], [3.81, 7.01, 18.23], [3.79, 10.09, 18.24], [0.7, 3.25, 18.24], [3.56, 5.0, 18.24], [0.93, 11.84, 18.24], [0.74, 9.93, 18.24], [3.75, 3.09, 18.24], [0.9, 5.28, 18.24], [3.59, 12.12, 18.24], [3.76, 0.36, 18.24], [0.73, 7.2, 18.24], [2.07, 1.71, 18.37], [2.42, 8.55, 18.37], [5.25, 5.13, 19.62], [5.23, 11.97, 19.62], [2.19, 5.13, 19.77], [2.3, 11.98, 19.77], [5.29, 8.55, 20.12], [5.19, 1.71, 20.12], [2.24, 8.56, 20.28], [2.25, 1.71, 20.28], [5.42, 11.97, 21.53], [5.06, 5.13, 21.53], [0.59, 8.4, 21.65], [3.89, 1.56, 21.65], [3.73, 13.33, 21.65], [0.76, 6.49, 21.65], [0.76, 3.75, 21.65], [3.73, 10.6, 21.65], [3.92, 8.68, 21.66], [0.57, 1.84, 21.66], [3.69, 3.6, 21.66], [0.8, 10.44, 21.66], [0.81, 13.52, 21.66], [3.68, 6.67, 21.66], [2.4, 5.13, 21.81], [2.09, 11.97, 21.81], [2.23, 8.56, 23.01], [2.26, 1.72, 23.01], [5.3, 8.55, 23.2], [5.17, 1.71, 23.2], [5.17, 11.98, 23.54], [5.3, 5.14, 23.54], [2.26, 11.97, 23.73], [2.23, 5.13, 23.73], [2.09, 1.72, 24.93], [2.4, 8.56, 24.93], [3.68, 7.01, 25.07], [0.81, 0.17, 25.07], [0.8, 3.25, 25.08], [3.69, 10.09, 25.08], [0.57, 11.84, 25.08], [3.92, 5.0, 25.08], [3.73, 3.09, 25.08], [0.76, 9.93, 25.08], [3.89, 12.12, 25.08], [0.59, 5.28, 25.08], [0.76, 7.2, 25.09], [3.73, 0.36, 25.09], [5.06, 8.55, 25.21], [5.42, 1.71, 25.21], [2.25, 11.97, 26.46], [2.24, 5.13, 26.46], [5.19, 11.98, 26.62], [5.29, 5.13, 26.62], [2.3, 1.71, 26.96], [2.19, 8.55, 26.96], [5.23, 1.71, 27.12], [5.25, 8.56, 27.12], [2.38, 5.1, 28.41], [2.1, 11.97, 28.41], [0.72, 6.45, 28.5], [3.78, 13.31, 28.5], [3.57, 1.54, 28.45], [0.86, 8.38, 28.45], [3.73, 10.6, 28.57], [0.73, 3.74, 28.55], [0.97, 1.81, 28.48], [3.59, 8.66, 28.49], [0.74, 10.41, 28.53], [3.77, 3.55, 28.52], [3.76, 6.67, 28.52], [0.68, 13.52, 28.52], [5.43, 11.94, 28.59], [5.04, 5.1, 28.59], [5.25, 1.73, 29.76], [5.26, 8.54, 29.92], [2.34, 1.67, 30.06], [2.14, 8.49, 29.99], [2.06, 5.16, 30.53], [2.38, 12.12, 30.53], [5.37, 5.2, 30.57], [5.07, 12.06, 30.56], [5.05, 8.62, 31.92], [5.35, 1.78, 31.56], [0.64, 0.25, 31.92], [3.7, 7.04, 31.92], [3.68, 10.15, 32.08], [0.61, 3.24, 32.11], [3.67, 5.04, 31.63], [0.76, 11.88, 31.63], [0.78, 9.97, 31.9], [3.79, 3.09, 31.96], [0.7, 5.4, 32.11], [3.73, 12.25, 32.11], [3.88, 0.54, 32.21], [0.84, 7.33, 32.17], [2.02, 1.78, 32.06], [2.42, 8.63, 31.81], [5.15, 5.2, 33.16], [5.28, 11.97, 33.14], [2.26, 5.08, 33.14], [2.16, 12.09, 33.13], [4.65, 8.45, 53.86], [0.46, 3.68, 52.81], [3.46, 6.37, 52.81], [0.32, 8.45, 52.83], [0.77, 6.41, 52.82], [3.77, 3.64, 52.82], [2.28, 8.44, 51.52], [5.28, 8.45, 51.15], [3.61, 3.62, 49.88], [0.62, 6.43, 49.88], [3.57, 8.45, 49.92], [3.58, 6.3, 49.93], [0.59, 3.75, 49.93], [5.09, 8.44, 48.43], [2.1, 8.44, 48.43], [0.6, 3.62, 46.97], [3.59, 6.43, 46.97], [0.6, 8.44, 46.97], [0.6, 6.31, 46.97], [3.6, 3.74, 46.96], [2.1, 8.44, 45.5], [5.09, 8.44, 45.5], [3.59, 3.62, 44.04], [0.6, 6.43, 44.04], [3.59, 8.44, 44.04], [3.59, 6.31, 44.04], [0.6, 3.74, 44.03], [5.09, 8.44, 42.57], [2.1, 8.44, 42.57], [0.6, 3.62, 41.11], [3.59, 6.43, 41.11], [0.6, 8.44, 41.11], [0.6, 6.31, 41.11], [3.6, 3.74, 41.1], [2.1, 8.44, 39.64], [5.09, 8.44, 39.64], [3.59, 3.68, 38.27], [0.59, 6.39, 38.25], [3.59, 8.43, 38.17], [3.63, 6.32, 38.2], [0.61, 3.72, 38.17], [5.27, 8.5, 36.86], [2.43, 8.39, 36.42], [0.65, 3.77, 35.28], [3.68, 6.26, 35.2], [0.58, 8.45, 35.4], [0.69, 6.39, 35.55], [3.77, 3.65, 35.61], [5.1, 8.54, 33.88], [1.65, 1.61, 53.86], [3.46, 10.53, 52.81], [0.47, 13.21, 52.81], [3.31, 1.6, 52.83], [3.77, 13.25, 52.82], [0.78, 10.48, 52.82], [5.27, 1.6, 51.52], [2.29, 1.6, 51.15], [0.61, 10.46, 49.88], [3.61, 13.27, 49.88], [0.58, 1.6, 49.92], [0.59, 13.14, 49.93], [3.59, 10.59, 49.93], [2.1, 1.6, 48.43], [5.09, 1.6, 48.43], [3.59, 10.46, 46.97], [0.6, 13.27, 46.97], [3.59, 1.6, 46.97], [3.59, 13.15, 46.97], [0.6, 10.58, 46.96], [5.09, 1.6, 45.5], [2.1, 1.6, 45.5], [0.6, 10.46, 44.04], [3.59, 13.27, 44.04], [0.6, 1.6, 44.04], [0.6, 13.15, 44.04], [3.6, 10.58, 44.03], [2.1, 1.6, 42.57], [5.09, 1.6, 42.57], [3.59, 10.46, 41.11], [0.6, 13.27, 41.11], [3.59, 1.6, 41.11], [3.59, 13.15, 41.11], [0.6, 10.58, 41.1], [5.09, 1.6, 39.64], [2.1, 1.6, 39.64], [0.61, 10.51, 38.25], [3.6, 13.21, 38.27], [0.6, 1.59, 38.18], [0.58, 13.16, 38.2], [3.56, 10.56, 38.17], [2.3, 1.59, 36.9], [5.44, 1.59, 36.41], [3.63, 10.6, 35.27], [0.65, 13.11, 35.2], [3.58, 1.6, 35.46], [3.75, 13.23, 35.56], [0.88, 10.48, 35.55], [2.08, 1.66, 33.96]], "relaxed_positions_A": [[5.25, 8.52, 6.62], [5.23, 1.68, 6.62], [2.24, 8.53, 6.65], [2.25, 1.69, 6.65], [5.43, 11.94, 8.13], [5.05, 5.1, 8.14], [3.69, 13.24, 7.79], [0.79, 6.4, 7.79], [0.74, 8.35, 7.83], [3.75, 1.51, 7.84], [0.77, 3.79, 7.83], [3.71, 10.64, 7.83], [3.75, 8.68, 7.78], [0.73, 1.84, 7.78], [3.69, 3.66, 7.74], [0.8, 10.5, 7.74], [0.8, 13.36, 7.69], [3.69, 6.52, 7.69], [2.39, 5.1, 8.31], [2.1, 11.94, 8.31], [2.24, 8.53, 9.25], [2.24, 1.68, 9.25], [5.23, 8.52, 9.24], [5.24, 1.67, 9.24], [4.97, 12.09, 9.92], [5.51, 5.25, 9.93], [2.31, 12.0, 10.13], [2.18, 5.16, 10.13], [2.05, 1.79, 11.29], [2.44, 8.63, 11.29], [3.7, 7.06, 11.32], [0.79, 0.22, 11.31], [0.73, 3.3, 11.34], [3.75, 10.14, 11.34], [0.54, 11.92, 11.34], [3.94, 5.08, 11.34], [3.75, 3.12, 11.27], [0.73, 9.96, 11.27], [3.86, 12.21, 11.53], [0.64, 5.37, 11.54], [0.78, 7.3, 11.35], [3.7, 0.45, 11.34], [5.1, 8.6, 11.51], [5.37, 1.76, 11.51], [2.25, 11.97, 12.77], [2.24, 5.13, 12.77], [5.19, 11.98, 12.93], [5.29, 5.13, 12.93], [2.3, 1.71, 13.28], [2.19, 8.55, 13.28], [5.23, 1.71, 13.44], [5.25, 8.56, 13.44], [2.42, 5.13, 14.68], [2.07, 11.97, 14.68], [0.73, 6.49, 14.81], [3.76, 13.33, 14.81], [3.59, 1.56, 14.81], [0.9, 8.4, 14.81], [3.75, 10.6, 14.81], [0.74, 3.75, 14.81], [0.93, 1.84, 14.81], [3.56, 8.68, 14.81], [0.7, 10.44, 14.82], [3.79, 3.6, 14.82], [3.81, 6.67, 14.82], [0.68, 13.52, 14.82], [5.39, 11.97, 14.96], [5.08, 5.13, 14.96], [5.22, 1.72, 16.17], [5.25, 8.56, 16.17], [2.31, 1.71, 16.36], [2.18, 8.55, 16.36], [2.18, 5.14, 16.69], [2.31, 11.98, 16.69], [5.25, 5.13, 16.88], [5.22, 11.97, 16.88], [5.08, 8.56, 18.09], [5.39, 1.72, 18.09], [0.68, 0.17, 18.23], [3.81, 7.01, 18.23], [3.79, 10.09, 18.24], [0.7, 3.25, 18.24], [3.56, 5.0, 18.24], [0.93, 11.84, 18.24], [0.74, 9.93, 18.24], [3.75, 3.09, 18.24], [0.9, 5.28, 18.24], [3.59, 12.12, 18.24], [3.76, 0.36, 18.24], [0.73, 7.2, 18.24], [2.07, 1.71, 18.37], [2.42, 8.55, 18.37], [5.25, 5.13, 19.62], [5.23, 11.97, 19.62], [2.19, 5.13, 19.77], [2.3, 11.98, 19.77], [5.29, 8.55, 20.12], [5.19, 1.71, 20.12], [2.24, 8.56, 20.28], [2.25, 1.71, 20.28], [5.42, 11.97, 21.53], [5.06, 5.13, 21.53], [0.59, 8.4, 21.65], [3.89, 1.56, 21.65], [3.73, 13.33, 21.65], [0.76, 6.49, 21.65], [0.76, 3.75, 21.65], [3.73, 10.6, 21.65], [3.92, 8.68, 21.66], [0.57, 1.84, 21.66], [3.69, 3.6, 21.66], [0.8, 10.44, 21.66], [0.81, 13.52, 21.66], [3.68, 6.67, 21.66], [2.4, 5.13, 21.81], [2.09, 11.97, 21.81], [2.23, 8.56, 23.01], [2.26, 1.72, 23.01], [5.3, 8.55, 23.2], [5.17, 1.71, 23.2], [5.17, 11.98, 23.54], [5.3, 5.14, 23.54], [2.26, 11.97, 23.73], [2.23, 5.13, 23.73], [2.09, 1.72, 24.93], [2.4, 8.56, 24.93], [3.68, 7.01, 25.07], [0.81, 0.17, 25.07], [0.8, 3.25, 25.08], [3.69, 10.09, 25.08], [0.57, 11.84, 25.08], [3.92, 5.0, 25.08], [3.73, 3.09, 25.08], [0.76, 9.93, 25.08], [3.89, 12.12, 25.08], [0.59, 5.28, 25.08], [0.76, 7.2, 25.09], [3.73, 0.36, 25.09], [5.06, 8.55, 25.21], [5.42, 1.71, 25.21], [2.25, 11.97, 26.46], [2.24, 5.13, 26.46], [5.19, 11.98, 26.62], [5.29, 5.13, 26.62], [2.3, 1.71, 26.96], [2.19, 8.55, 26.96], [5.23, 1.71, 27.12], [5.25, 8.56, 27.12], [2.4, 5.11, 28.45], [2.08, 12.0, 28.46], [0.71, 6.5, 28.5], [3.79, 13.34, 28.49], [3.57, 1.56, 28.46], [0.85, 8.41, 28.46], [3.75, 10.59, 28.54], [0.71, 3.75, 28.54], [0.95, 1.84, 28.47], [3.61, 8.69, 28.44], [0.74, 10.39, 28.51], [3.8, 3.54, 28.5], [3.76, 6.71, 28.52], [0.67, 13.57, 28.52], [5.44, 11.97, 28.61], [5.02, 5.12, 28.61], [5.24, 1.73, 29.79], [5.26, 8.54, 29.98], [2.32, 1.67, 30.08], [2.24, 8.55, 29.96], [2.01, 5.21, 30.53], [2.44, 12.1, 30.54], [5.39, 5.19, 30.59], [5.04, 12.03, 30.59], [5.07, 8.63, 31.95], [5.36, 1.78, 31.59], [0.66, 0.23, 31.96], [3.67, 7.06, 31.96], [3.67, 10.12, 32.08], [0.63, 3.26, 32.1], [3.67, 5.03, 31.59], [0.75, 11.87, 31.57], [0.8, 9.98, 31.96], [3.76, 3.1, 31.95], [0.7, 5.43, 32.14], [3.72, 12.29, 32.14], [3.85, 0.56, 32.26], [0.86, 7.37, 32.28], [2.02, 1.79, 32.07], [2.41, 8.62, 31.77], [5.16, 5.19, 33.19], [5.24, 11.94, 33.17], [2.24, 5.05, 33.17], [2.18, 12.03, 33.18], [4.63, 8.45, 53.86], [0.45, 3.68, 52.8], [3.44, 6.37, 52.81], [0.31, 8.44, 52.83], [0.76, 6.41, 52.82], [3.75, 3.64, 52.81], [2.26, 8.44, 51.52], [5.27, 8.44, 51.14], [3.59, 3.62, 49.88], [0.6, 6.43, 49.88], [3.55, 8.44, 49.92], [3.57, 6.3, 49.93], [0.58, 3.74, 49.92], [5.07, 8.44, 48.43], [2.08, 8.44, 48.43], [0.58, 3.62, 46.96], [3.58, 6.42, 46.96], [0.58, 8.44, 46.96], [0.58, 6.3, 46.97], [3.58, 3.74, 46.96], [2.08, 8.44, 45.5], [5.07, 8.44, 45.5], [3.58, 3.62, 44.03], [0.59, 6.42, 44.03], [3.58, 8.44, 44.03], [3.58, 6.3, 44.04], [0.59, 3.74, 44.03], [5.07, 8.44, 42.57], [2.08, 8.44, 42.57], [0.58, 3.62, 41.1], [3.58, 6.42, 41.1], [0.58, 8.44, 41.1], [0.58, 6.3, 41.11], [3.58, 3.74, 41.1], [2.08, 8.44, 39.64], [5.07, 8.44, 39.64], [3.59, 3.68, 38.27], [0.59, 6.39, 38.24], [3.57, 8.43, 38.16], [3.58, 6.32, 38.23], [0.56, 3.72, 38.2], [5.26, 8.46, 36.88], [2.42, 8.42, 36.42], [0.62, 3.78, 35.26], [3.64, 6.25, 35.16], [0.54, 8.45, 35.4], [0.73, 6.4, 35.57], [3.81, 3.64, 35.6], [5.03, 8.54, 33.92], [1.64, 1.6, 53.86], [3.44, 10.53, 52.8], [0.45, 13.21, 52.81], [3.3, 1.6, 52.83], [3.75, 13.25, 52.82], [0.76, 10.48, 52.81], [5.26, 1.6, 51.52], [2.28, 1.6, 51.14], [0.6, 10.46, 49.88], [3.6, 13.27, 49.88], [0.56, 1.6, 49.92], [0.58, 13.14, 49.93], [3.57, 10.59, 49.92], [2.08, 1.6, 48.43], [5.07, 1.6, 48.43], [3.58, 10.46, 46.96], [0.59, 13.27, 46.96], [3.58, 1.6, 46.96], [3.58, 13.15, 46.97], [0.59, 10.58, 46.96], [5.07, 1.6, 45.5], [2.08, 1.6, 45.5], [0.58, 10.46, 44.03], [3.58, 13.27, 44.03], [0.58, 1.6, 44.03], [0.58, 13.15, 44.04], [3.58, 10.58, 44.03], [2.08, 1.6, 42.57], [5.07, 1.6, 42.57], [3.58, 10.46, 41.1], [0.59, 13.27, 41.1], [3.58, 1.6, 41.1], [3.58, 13.15, 41.11], [0.59, 10.58, 41.1], [5.07, 1.6, 39.64], [2.08, 1.6, 39.64], [0.59, 10.51, 38.25], [3.58, 13.21, 38.26], [0.59, 1.59, 38.16], [0.58, 13.16, 38.24], [3.56, 10.56, 38.2], [2.3, 1.62, 36.92], [5.44, 1.57, 36.4], [3.63, 10.61, 35.26], [0.65, 13.08, 35.16], [3.56, 1.6, 35.45], [3.72, 13.24, 35.58], [0.8, 10.48, 35.6], [2.02, 1.69, 33.99]], "largest_force_eV_per_A": 0.067}, "notes_on_the_results": {"warnings": ["The slab of NbO₂ carries a field, by which its levels are put 0.19 eV higher at the interface than in its middle. The values are less sure for that.", "Alone, the slab of NbO₂ has states deep in its gap, as a face that isn't fully reconstructed does. Its bare levels, the dipole and the work may therefore be far from a real surface's, and so may the line-up where the crystals hardly bond.", "Ba₂ZrO₄'s bare levels, and so the dipole, are those of its partly filled plane, and may be far from a real surface's. So may the line-up, where the crystals hardly bond.", "The joined cell has next to no gap in r²SCAN, so the offsets depend on how the states there are filled."]}, "run_times": ["structure search with the learned potential PET-MAD and D3 (290 atoms): 843 s on 16 vCPUs (AMD EPYC).", "r²SCAN+rVV10 potentials and edges of a bulk crystal in our DFT code, 2 runs (7 to 48 atoms): 8 to 22 s each on 16 vCPUs (AMD EPYC).", "HSE06 band edges of a bulk crystal in our DFT code (48 atoms): 22 s on 60 vCPUs (AMD EPYC).", "HSE06 band edges of a bulk crystal in our DFT code (7 atoms): 9 s on 16 vCPUs (AMD EPYC).", "r²SCAN+rVV10 relaxation of a slab in our DFT code, 3 runs (290 atoms): 814 to 3,868 s each on 60 vCPUs (Intel Xeon).", "r²SCAN+rVV10 single point of a slab in our DFT code, 2 runs (290 atoms): 363 to 424 s each on 60 vCPUs (Intel Xeon).", "r²SCAN+rVV10 relaxation of a slab in our DFT code, 3 runs (98 to 192 atoms): 320 to 1,431 s each on 16 vCPUs (AMD EPYC, Intel Xeon).", "r²SCAN+rVV10 single point of a slab in our DFT code, 3 runs (98 to 192 atoms): 71 to 256 s each on 16 vCPUs (AMD EPYC, Intel Xeon)."]}